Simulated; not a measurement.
{"reaction": "MoO2Br2 + SiCl3 → MoO2Br + SiBrCl3", "what": "Abstraction in the gas: SiCl3 takes Br from Mo.", "about": "One reaction of two uncharged molecules in the gas. The first is a precursor for atomic layer or chemical vapour deposition, a fragment of one or the product of its earlier exchanges, and the other a co-reactant, etchant, by-product or radical that it may meet. Such reactions run where doses overlap, and are only analogues of those on a surface. The reaction was listed by rule, so the same pair may react faster in another way, and its molecules may never have been made. Each is taken as a monomer, though some, such as BH3 and many of Al's, dimerise. Formulas show which atoms are joined, and no multiple bonds.", "method": {"program": "PySCF 2.15.1, in Gaussian basis sets with density fitting. Elements beyond Kr have scalar-relativistic core potentials, and lighter ones no relativity.", "search": "The learned potential OrbMol-v2 searched each molecule's shapes, conformers and spins. It sought the path from random guesses with the bonds half made, and by drawing the free molecules together, and followed each saddle down on both sides. Isomers of one complex are taken to interconvert freely.", "structures": "The lowest few forms of each molecule and the lowest path's saddles were relaxed in ωB97X-D3(BJ), in def2-TZVP with def2-SVP on C and H. So were that path's intermediates, and the reactants' complex and the deepest one where the potential binds them by over 34 kJ/mol, in one whole spin. That functional also gave the harmonic vibrations (by finite differences), the dipoles, the Mayer bond orders and the Hirshfeld charges, whose free atoms are spherical, spin-restricted Hartree–Fock ones.", "energies": "Single points on those structures in def2-TZVPD, with no counterpoise correction. ωB97M-V is the main method, and each molecule has the spin that is lowest in it. Open shells are unrestricted, and so is a singlet saddle, pair's complex or molecule with a partly filled d shell, where ωB97X-D3(BJ) finds that lower. Those states were tested for stability only in that functional, from which the others start. The d⁰ molecules of Cr, Ru and Os were tested too, unless a doubt says otherwise, but are taken as open shells only where all four functionals prefer that by 8 kJ/mol or more, since exact exchange favours it. Other singlet molecules are restricted and untested. r²SCAN has no exact exchange, and usually puts barriers too low. Spin–orbit coupling is left out, but for the levels of free O, OH and halogen atoms, which are from separate first-order PBE0 runs in our DFT code.", "CCSD(T)": "On restricted Hartree–Fock orbitals with a frozen core, in def2-TZVPP, plus MP2's change on going to def2-QZVPP. It isn't extrapolated to a complete basis. Transition metals' outer s and p shells, and the d shells of Ga to Br and In to I, are correlated in these valence bases with no counterpoise correction, which overbinds their saddles and complexes (by up to 26 kJ/mol, or 39%, in a few tests in MP2).", "thermal_terms": "Ideal gases at 1 bar, of rigid rotors with unscaled harmonic vibrations, each in one conformer. The entropy of modes under about 100 cm⁻¹ is damped by Grimme's formula. All the methods share these terms.", "rates": "Transition-state theory from the free reactants over each saddle, with Eckart's tunnelling. That is in series with their meeting, as hard spheres 5 Å across, and with the products' parting, by detailed balance with such a meeting (or for a single product, with its falling apart at kT/h). They're forward rates, in the limit of high pressure, with any complex in a steady state. An error of 10 kJ/mol changes one eightfold at 300 °C. The shared entropies' error can be tenfold too, and isn't in the spread."}, "known_errors": ["Against measurements on small molecules, ωB97M-V missed three of our five marks. Its reaction enthalpies are off by 7 kJ/mol on average (8%) in 27 cases with no transition metal, which passed, and by 20 (24%) in 14 with one, which missed. Its 16 rates of abstraction are off threefold on average, which passed. Its 12 other rates are off twentyfold, and their changes between like cases by 106%, which missed. The worst are its only two of transition metals: Ti(NMe2)4 with NH3 is ten million times too slow, for no known reason, and Fe(CO)4 with H2, which changes spin, 20,000 times too fast. Its 20 activation energies are off by 7 kJ/mol (42%), which missed. In that order CCSD(T), which lacks that Ti case, is off by 6%, 16%, elevenfold, eightfold and 21%. Four more cases have no calculated rate. Nearly all the rates are of silanes and germanes, and none is of Mo, W, Ru, Rh or Ir, nor of an exchange between centres, a silylation, an addition to an oxo or a transfer of O.", "In 47 random cases with a rate, most of them small, a separate search from other random starts gave one over ten times higher in 1 (2%), by 300,000 times, and over ten times lower in 2.", "DFT refines only the potential's lowest saddle for a stage, unless that fails. "], "molecules": {"MoO2Br2": {"spin": "singlet", "reacting_bonds": ["Mo–Br 2.38 Å, order 1.03"], "charges_e": ["Mo +0.83"], "dipole_D": 1.25, "symmetry_number": 2}, "SiCl3": {"spin": "doublet", "dipole_D": 0.59, "symmetry_number": 3}, "MoO2Br": {"spin": "doublet", "charges_e": ["Mo +0.83"], "dipole_D": 2.05, "symmetry_number": 1}, "SiBrCl3": {"spin": "singlet", "reacting_bonds": ["Si–Br 2.18 Å, order 1.25"], "charges_e": ["Si +0.32"], "dipole_D": 0.09, "symmetry_number": 3}}, "reaction_enthalpy_at_298_K_kJ_mol": {"ωB97M-V": -53.4, "PW6B95-D3(BJ)": -28.0, "PBE0-D3(BJ)": -23.5, "r²SCAN-D4": -3.2, "CCSD(T)": -35.1, "range": "50.2 kJ/mol, 175% of their mean size", "signs": "agree"}, "of_which_zero_point_kJ_mol": -0.2, "reaction_entropy_at_298_K_J_mol_K": 8.3, "ωB97M-V_reaction_free_energy_at_1_bar_kJ_mol": {"100 °C": -56.4, "200 °C": -57.2, "300 °C": -58.0, "400 °C": -58.8}, "paths": [{"whole_spin": "doublet", "tries": 80, "path": "The lowest found. A lower one may exist.", "stages": [{"saddle_between": "the reactants' complex and the products' complex, by descents in DFT", "imaginary_mode_cm-1": "45i", "enthalpy_over_the_free_reactants_at_298_K_kJ_mol": {"ωB97M-V": -15.3, "PW6B95-D3(BJ)": -16.9, "PBE0-D3(BJ)": -15.3, "r²SCAN-D4": -2.9, "range": "14.0 kJ/mol, 111% of their mean size", "signs": "agree"}, "of_which_zero_point_kJ_mol": 2.2, "entropy_at_298_K_J_mol_K": -177.1, "parting": ["Mo–Br 2.52 Å, order 0.71"], "forming": ["Si–Br 2.55 Å, order 0.54"], "other_bonds_between_the_two": ["Mo–Si 2.77 Å, order 0.45"], "charge_on_the_first_reactants_atoms_e": -0.09, "spin_on_them": 0.7, "structure_Å": "Mo 0.00 0.00 0.00; Br -1.60 1.82 0.71; Br -1.52 -0.64 -1.77; O 1.45 0.47 -0.69; O 0.19 -1.29 1.03; Cl 2.28 0.73 2.42; Si 0.57 1.77 2.06; Cl -0.43 1.76 3.81; Cl 1.13 3.61 1.46"}], "lowest_complexes_found": [{"what": "the products' complex", "enthalpy_over_the_free_reactants_at_298_K_kJ_mol": {"ωB97M-V": -94.1, "PW6B95-D3(BJ)": -70.1, "PBE0-D3(BJ)": -65.4, "r²SCAN-D4": -35.1, "range": "59.0 kJ/mol, 89% of their mean size", "signs": "agree"}, "entropy_at_298_K_J_mol_K": -156.7, "parting": ["Mo–Br 2.62 Å, order 0.48"], "forming": ["Si–Br 2.26 Å, order 0.97"], "charge_on_the_first_reactants_atoms_e": -0.25, "spin_on_them": 0.98}, {"what": "the reactants' complex", "enthalpy_over_the_free_reactants_at_298_K_kJ_mol": {"ωB97M-V": -19.9, "PW6B95-D3(BJ)": -24.8, "PBE0-D3(BJ)": -22.4, "r²SCAN-D4": -14.5, "range": "10.3 kJ/mol, 50% of their mean size", "signs": "agree"}, "entropy_at_298_K_J_mol_K": -169.2, "parting": ["Mo–Br 2.44 Å, order 0.96"], "forming": ["Si–Br 3.07 Å, order 0.13"], "other_bonds_between_the_two": ["Mo–Si 2.74 Å, order 0.46"], "charge_on_the_first_reactants_atoms_e": -0.12, "spin_on_them": 0.57}]}], "rates": {"°C": [100, 200, 300, 400], "log10_rate_constant_cm3_per_molecule_and_s": {"ωB97M-V": [-13.6, -14.0, -14.2, -14.3], "PW6B95-D3(BJ)": [-13.4, -13.8, -14.0, -14.2], "PBE0-D3(BJ)": [-13.6, -14.0, -14.2, -14.3], "r²SCAN-D4": [-15.4, -15.3, -15.3, -15.3], "range": [2.0, 1.5, 1.3, 1.1]}, "ωB97M-V_log10_chance_per_collision": [-4.0, -4.4, -4.6, -4.8], "ωB97M-V_limited_at_300_°C_by": "a saddle", "ωB97M-V_tunnelling_factor_at_the_highest_saddle": [1.0, 1.0, 1.0, 1.0]}, "doubts": ["Some of these results are doubtful; see the notes after them."], "notes_on_the_results": {"doubts": ["Its highest saddle lies below the free reactants in electronic energy, where transition-state theory overstates the rate."]}, "run_times": ["search over shapes, conformers and spins, with the learned potential OrbMol-v2, 4 runs (4 to 5 atoms): 13 to 17 s each on 4 vCPUs (AMD EPYC).", "ωB97X-D3(BJ) relaxations and vibrations, and single points in four functionals, in PySCF, 2 runs (5 atoms): 165 to 280 s each on 8 vCPUs (AMD EPYC).", "ωB97X-D3(BJ) relaxations and vibrations, and single points in four functionals, in PySCF (4 atoms): 217 s on 4 vCPUs (AMD EPYC).", "ωB97X-D3(BJ) relaxations and vibrations, and single points in four functionals, in PySCF (4 atoms): 415 s on 16 vCPUs (AMD EPYC).", "search for a reaction's path, with the learned potential OrbMol-v2 (9 atoms): 197 s on 16 vCPUs (AMD EPYC).", "ωB97X-D3(BJ) single points along a path, and a saddle search from its top, in PySCF (9 atoms): 8,192 s on 16 vCPUs (AMD EPYC).", "ωB97X-D3(BJ) relaxation of a complex, its vibrations, and single points in four functionals, in PySCF, 2 runs (9 atoms): 2,299 to 2,570 s each on 16 vCPUs (AMD EPYC, Intel Xeon).", "CCSD(T) in a triple-zeta basis, and MP2 in that and a quadruple-zeta one, in PySCF, 4 runs (4 to 5 atoms): 267 to 796 s each on 8 vCPUs (AMD EPYC)."]}